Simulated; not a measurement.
{"material": "Pm-3m YbIn(100) on P-4m2 AlInAs₂(001) [zincblende (100)]", "family": "metals on semiconductors and insulators", "design": {"substrate": "AlInAs2", "film": "YbIn", "fit": 1}, "method": "One abrupt interface between two stoichiometric slabs in vacuum, at 0 K, with the film strained to the substrate. Indices are on the axes of each space group's standard setting. Each crystal was relaxed beforehand in r²SCAN+rVV10 in VASP. The learned potential PET-MAD ranked its faces and endings, and with D3 chose the arrangement, and but for magnetic metals and some other magnets set the film's thinning and inner displacements and each slab's far face, which DFT holds as they are. r²SCAN+rVV10 in our DFT code (PAW, 480 eV, dipole correction) relaxed up to 6 Å on each side of the interface, and the same atoms of each slab alone, for up to three pairs of endings. The values are those of the pair with the highest work of separation less the cost of its two cuts, which is the potential's less what the bare slabs gain in DFT. Band edges are those of the unstrained bulk crystals in HSE06, plus any spin–orbit shift from r²SCAN in VASP, lined up by the atoms' potentials in each slab's middle, and followed to the interface along any field there.", "check_against_measurements": {"summary": "The barriers were compared with published measurements on 249 pairs, whatever face was measured and with a pair's two barriers related by its measured gap, and were 0.45 eV off for electrons and 0.53 for holes (root mean square), with the largest misses on wide gaps. Their differences between two substrates under one metal beat predicting none, though for electrons only narrowly without the gaps of over 5 eV, but those between two metals on one substrate didn't: they were 0.44 eV off against 0.38, though 70% of those measured at 0.2 eV or more had the right sign. The works were compared with those of 62 pairs, mostly from liquid drops on ceramics or glass and then raised by 28% (the median by which the solid metals' calculated surface energies exceed their liquids' measured surface tensions), and were 0.76 J/m² too high on average, most of all on nitrides, SiC and diamond, and their differences were worse than predicting none (1.04 against 0.54 J/m²). The dipole is unchecked. Where two metals' barriers were calculated to differ by 0.65 eV or more, the measured difference was typically a third of that, so a ranking of metals is the calculation's, and may not hold in real contacts. The 25 electron barriers that were calculated at 0.6 eV or less, with 1.5 eV or more for holes, were 0.5 eV too low on average. About a fifth of the library was added after this comparison: most of its magnets, ordered alloys and semimetals, every crystal of over 24 atoms, and those with Pr, Nd or a noble gas. Eleven electron barriers with those metals, seven of them Cr's, were then 0.77 eV off, or 0.43 without Cr on BN, which was 2.2 eV too low. Three more were stopped unfinished.", "properties": {"electron barrier": {"bar": "missed, with an error in a change of substrate of 0.63 eV, against a bar of 0.40 and 1.31 for predicting no change", "least_change_taken_as_resolved": "0.65 eV"}, "hole barrier": {"bar": "missed, with an error in a change of substrate of 0.80 eV, against a bar of 0.40 and 1.71 for predicting no change", "least_change_taken_as_resolved": "0.8 eV"}}, "failed": {"a barrier's change between two metals on one substrate": "an error of 0.44 eV, against a bar of 0.40 and 0.38 for predicting no change", "work of separation": "an error in a change of 1.04 J/m², against a bar of 0.45 and 0.54 for predicting no change"}}, "warnings": ["Under this face, AlInAs₂'s ordered cell has planes with unlike shares of In and Al, where a random alloy's are alike. So its bare levels and the values belong to this ordering and ending, and needn't be the alloy's.", "AlInAs₂ is a small ordered cell, which stands for a crystal whose mixed atoms are usually disordered. Its gap and band edges may differ from a random one's by a few tenths of an eV.", "Nothing tests how far the two crystals would react in time, or whether this interface could be grown. Other faces, endings or oxygen contents can give very different values."], "caution": "Some of these results are doubtful; see the notes after them.", "substrate": {"formula": "AlInAs2", "space_group": "P-4m2", "lattice_lengths_A": [4.14, 4.14, 5.898], "face": "(001)", "cells_in_the_ending": 2, "outer_planes_before_relaxing": "In, As₂ at 1.6 Å, Al₂ at 2.9 Å", "on_the_relaxed_bare_face": "each element's outermost atom lies at a depth of 0.0 Å for In, 0.3 Å for As and 1.7 Å for Al", "hse06_gap_eV": 1.4, "r2scan_rvv10_gap_without_spin_orbit_coupling_eV": 1.22, "spin_orbit_coupling_included": true, "bare_ionisation_energy_eV": 4.91, "bare_electron_affinity_eV": 3.52}, "film": {"formula": "YbIn", "space_group": "Pm-3m", "lattice_lengths_A": [3.741, 3.741, 3.741], "face": "(100)", "cells_in_the_ending": 1, "outer_planes_before_relaxing": "Yb, In at 1.9 Å", "on_the_relaxed_bare_face": "each element's outermost atom lies at a depth of 0.0 Å for Yb and 1.8 Å for In", "note": "The lattice lengths are the unstrained crystal's, and the bare levels the strained film's.", "bare_work_function_eV": 2.97}, "fit": "5 cells of YbIn(100) on 4 of AlInAs₂(001), with [02-1] along [010], in 68.6 Å² and 104 atoms; the film is strained by −1.0% and −1.0% in the plane and +1.6% along its normal", "values": {"electron_barrier_eV": 0.34, "hole_barrier_eV": 1.06, "work_of_separation_J_per_m2": 1.93, "shortest_distance_across_A": 2.89, "interface_dipole_eV": -0.89}, "standard_errors": {}, "definitions": {"electron_barrier_eV": "The substrate's conduction edge less the Fermi level.", "hole_barrier_eV": "The Fermi level less the substrate's valence edge.", "work_of_separation_J_per_m2": "The energy to part the interface into two relaxed slabs, with the film still strained.", "shortest_distance_across_A": "The shortest distance between an atom of the substrate and one of the film.", "interface_dipole_eV": "How far joining raises the film's levels against the substrate's, from where a common vacuum level puts them."}, "search": ["the learned potential PET-MAD, with D3's dispersion, relaxed 32 placings of 2 pairs of endings, and has a work of separation of 1.77 J/m² for this one", "AlInAs₂(001) is made neutral by a partly filled outer plane, and ends, before relaxing and in 2 cells of its face, in In, As₂ at 1.6 Å, Al₂ at 2.9 Å", "YbIn ends, before relaxing and in one cell of its face, in Yb, In at 1.9 Å", "AlInAs₂'s indices are on its ordered cell's axes, and its (001) is the (100) face of its parent zincblende", "the potential has no spin, and was given Ca in place of Yb"], "other_endings": ["in the same DFT with YbIn ending in In, Yb at 1.9 Å, which ranks 0.67 J/m² behind: electron barrier 0.88 eV, hole barrier 0.52 eV, dipole −0.34 eV and work of separation 1.23 J/m², with a bare work function of 4.05 eV for YbIn and In–As nearest across (its joined cell's furthest atom, of In, moved 0.81 Å)"], "bonding": "shortest distance across 2.89 Å (Yb–As, the film's atom first); contacts within 1.17 times their covalent radii and 0.7 Å of both atoms' shortest: Yb–As 17.5 per nm² at 2.89–3.42 Å, Yb–In 11.7 per nm² at 2.95–3.33 Å, In–In 1.5 per nm² at 3.30 Å, Yb–Al 2.9 per nm² at 3.44–3.46 Å", "structure": {"cell_A": [[0.0, 8.28, 0.0], [-8.28, 0.0, 0.0], [0.0, 0.0, 50.4]], "symbols": "In As As Al Al As As In In As As Al Al As As In In As As Al Al As As In In As As Al Al As As In In As As Al Al As As In In As As Al Al As As In In As As Al Al As As In In As As Al Al As As In In Yb In Yb In Yb In Yb In Yb In Yb In Yb In Yb In Yb In Yb In Yb In Yb In Yb In Yb In Yb In Yb In Yb In Yb In Yb In Yb", "substrate_atoms": 64, "positions_from_the_learned_potential_A": [[-0.0, 0.01, 6.77], [-8.28, 5.82, 6.97], [-0.0, 2.47, 6.97], [-6.21, 2.07, 8.4], [-6.21, 6.21, 8.4], [-6.19, 4.14, 9.77], [-2.09, 4.14, 9.78], [0.0, 0.0, 11.37], [0.0, 4.14, 11.37], [0.0, 6.21, 12.97], [0.0, 2.07, 12.97], [-6.21, 2.07, 14.32], [-6.21, 6.21, 14.32], [-6.21, 4.14, 15.67], [-2.07, 4.14, 15.67], [0.0, 0.0, 17.27], [0.0, 4.14, 17.27], [0.0, 6.21, 18.87], [0.0, 2.07, 18.87], [-6.21, 2.07, 20.22], [-6.21, 6.21, 20.22], [-6.21, 4.14, 21.57], [-2.07, 4.14, 21.57], [0.0, 0.0, 23.17], [0.0, 4.14, 23.17], [-8.24, 6.21, 24.76], [-8.26, 2.08, 24.8], [-6.21, 2.07, 26.21], [-6.22, 6.22, 26.14], [-6.14, 4.18, 27.66], [-2.34, 4.29, 27.46], [-0.27, 3.01, 28.4], [-4.14, 4.15, 6.77], [-4.14, 1.68, 6.97], [-4.14, 6.61, 6.97], [-2.07, 6.21, 8.4], [-2.07, 2.07, 8.4], [-2.05, 8.28, 9.77], [-6.23, 8.28, 9.78], [-4.14, 4.14, 11.37], [-4.14, 0.0, 11.37], [-4.14, 2.07, 12.97], [-4.14, 6.21, 12.97], [-2.07, 6.21, 14.32], [-2.07, 2.07, 14.32], [-2.07, 0.0, 15.67], [-6.21, 0.0, 15.67], [-4.14, 4.14, 17.27], [-4.14, 0.0, 17.27], [-4.14, 2.07, 18.87], [-4.14, 6.21, 18.87], [-2.07, 6.21, 20.22], [-2.07, 2.07, 20.22], [-2.07, 0.0, 21.57], [-6.21, 0.0, 21.57], [-4.14, 4.14, 23.17], [-4.14, 0.0, 23.17], [-4.16, 2.05, 24.8], [-4.18, 6.22, 24.76], [-2.07, 6.22, 25.98], [-2.07, 2.06, 26.12], [-1.8, 8.12, 27.47], [-6.27, 8.25, 27.68], [-3.87, 1.14, 28.43], [-5.36, 4.59, 43.63], [-7.84, 5.42, 41.7], [-5.36, 4.59, 39.77], [-7.85, 5.42, 37.75], [-5.36, 4.59, 35.85], [-7.89, 5.5, 33.95], [-5.6, 4.85, 31.77], [-8.15, 6.1, 28.96], [-2.05, 6.25, 43.63], [-4.53, 7.08, 41.7], [-2.05, 6.25, 39.77], [-4.54, 7.08, 37.75], [-2.05, 6.25, 35.85], [-4.49, 7.0, 33.97], [-2.09, 6.24, 31.71], [-4.22, 6.31, 28.89], [-3.71, 1.28, 43.63], [-6.19, 2.11, 41.7], [-3.71, 1.28, 39.77], [-6.19, 2.11, 37.75], [-3.71, 1.28, 35.85], [-6.19, 2.11, 33.74], [-3.88, 0.78, 31.74], [-6.2, 2.12, 29.97], [-0.39, 2.94, 43.63], [-2.88, 3.77, 41.7], [-0.39, 2.94, 39.77], [-2.88, 3.77, 37.75], [-0.4, 2.94, 35.85], [-2.9, 3.7, 33.78], [-0.23, 3.42, 31.74], [-3.0, 3.56, 30.22], [-7.02, 7.91, 43.63], [-1.22, 0.45, 41.7], [-7.02, 7.91, 39.77], [-1.22, 0.45, 37.75], [-7.02, 7.91, 35.85], [-1.2, 0.51, 33.76], [-6.76, 7.67, 31.79], [-1.09, 0.61, 30.21]], "relaxed_positions_A": [[-0.0, 0.01, 6.77], [-8.28, 5.82, 6.97], [-0.0, 2.47, 6.97], [-6.21, 2.07, 8.4], [-6.21, 6.21, 8.4], [-6.19, 4.14, 9.77], [-2.09, 4.14, 9.78], [0.0, 0.0, 11.37], [0.0, 4.14, 11.37], [0.0, 6.21, 12.97], [0.0, 2.07, 12.97], [-6.21, 2.07, 14.32], [-6.21, 6.21, 14.32], [-6.21, 4.14, 15.67], [-2.07, 4.14, 15.67], [0.0, 0.0, 17.27], [0.0, 4.14, 17.27], [0.0, 6.21, 18.87], [0.0, 2.07, 18.87], [-6.21, 2.07, 20.22], [-6.21, 6.21, 20.22], [-6.21, 4.14, 21.57], [-2.07, 4.14, 21.57], [0.0, 0.0, 23.17], [0.0, 4.14, 23.17], [-8.24, 6.21, 24.75], [-8.25, 2.08, 24.81], [-6.21, 2.07, 26.27], [-6.21, 6.22, 26.16], [-6.14, 4.22, 27.69], [-2.36, 4.3, 27.47], [-0.26, 2.98, 28.4], [-4.14, 4.15, 6.77], [-4.14, 1.68, 6.97], [-4.14, 6.61, 6.97], [-2.07, 6.21, 8.4], [-2.07, 2.07, 8.4], [-2.05, 8.28, 9.77], [-6.23, 8.28, 9.78], [-4.14, 4.14, 11.37], [-4.14, 0.0, 11.37], [-4.14, 2.07, 12.97], [-4.14, 6.21, 12.97], [-2.07, 6.21, 14.32], [-2.07, 2.07, 14.32], [-2.07, 0.0, 15.67], [-6.21, 0.0, 15.67], [-4.14, 4.14, 17.27], [-4.14, 0.0, 17.27], [-4.14, 2.07, 18.87], [-4.14, 6.21, 18.87], [-2.07, 6.21, 20.22], [-2.07, 2.07, 20.22], [-2.07, 0.0, 21.57], [-6.21, 0.0, 21.57], [-4.14, 4.14, 23.17], [-4.14, 0.0, 23.17], [-4.16, 2.06, 24.81], [-4.18, 6.22, 24.75], [-2.07, 6.21, 26.0], [-2.07, 2.07, 26.15], [-1.78, 8.12, 27.48], [-6.28, 8.21, 27.71], [-3.86, 1.17, 28.42], [-5.36, 4.58, 43.32], [-7.85, 5.41, 41.39], [-5.36, 4.58, 39.46], [-7.85, 5.41, 37.44], [-5.37, 4.58, 35.54], [-7.9, 5.48, 33.76], [-5.55, 4.81, 31.7], [-8.16, 6.08, 29.02], [-2.05, 6.24, 43.32], [-4.53, 7.07, 41.39], [-2.05, 6.24, 39.46], [-4.54, 7.07, 37.44], [-2.05, 6.24, 35.54], [-4.49, 7.0, 33.78], [-2.08, 6.24, 31.62], [-4.22, 6.34, 28.95], [-3.71, 1.27, 43.32], [-6.19, 2.1, 41.39], [-3.71, 1.27, 39.46], [-6.19, 2.1, 37.44], [-3.71, 1.27, 35.54], [-6.19, 2.1, 33.59], [-3.83, 0.91, 31.71], [-6.2, 2.11, 29.95], [-0.4, 2.93, 43.32], [-2.88, 3.76, 41.39], [-0.4, 2.93, 39.46], [-2.88, 3.76, 37.44], [-0.4, 2.93, 35.54], [-2.92, 3.69, 33.61], [-0.28, 3.27, 31.71], [-3.0, 3.58, 30.19], [-7.02, 7.9, 43.32], [-1.22, 0.44, 41.39], [-7.02, 7.9, 39.46], [-1.23, 0.44, 37.44], [-7.02, 7.9, 35.54], [-1.18, 0.5, 33.61], [-6.82, 7.69, 31.72], [-1.1, 0.59, 30.19]], "largest_force_eV_per_A": 0.044}, "notes_on_the_results": {"known_limit": "Against measurements of liquid metals on crystals with a gap, this method's works of separation did worse than predicting no change. They are those of ideal, clean faces, and can be many times the measured ones, above all on diamond, SiC and nitrides. ", "warnings": ["AlInAs₂'s bare levels, and so the dipole, are those of its partly filled plane, and may be far from a real surface's. So may the line-up, where the crystals hardly bond.", "The joined cell has rearranged, moving an atom of In in AlInAs₂ by 1.4 Å, and another search could end elsewhere."]}, "run_times": ["structure search with the learned potential PET-MAD and D3 (104 atoms): 250 s on 16 vCPUs (AMD EPYC).", "r²SCAN+rVV10 potentials and edges of a bulk crystal in our DFT code (4 atoms): 4 s on 16 vCPUs (AMD EPYC).", "HSE06 band edges of a bulk crystal in our DFT code (4 atoms): 7 s on 16 vCPUs (AMD EPYC).", "r²SCAN+rVV10 relaxation of a slab in our DFT code, 4 runs (40 to 104 atoms): 492 to 3,227 s each on 16 vCPUs (Intel Xeon).", "r²SCAN+rVV10 single point of a slab in our DFT code, 4 runs (40 to 104 atoms): 414 to 4,062 s each on 16 vCPUs (Intel Xeon).", "r²SCAN+rVV10 relaxation of a slab in our DFT code (64 atoms): 88 s on 16 vCPUs (Intel Xeon).", "r²SCAN+rVV10 single point of a slab in our DFT code (64 atoms): 94 s on 16 vCPUs (Intel Xeon)."]}